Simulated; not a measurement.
{"material": "Fd-3m Ca₂Ta₂O₇(110) on F-43m ScNiSb(110)", "family": "junctions of semiconductors and insulators", "design": {"substrate": "ScNiSb", "film": "Ca2Ta2O7", "fit": 1}, "method": "One abrupt interface between two stoichiometric slabs in vacuum, at 0 K, with the film strained to the substrate. Indices are on the axes of each space group's standard setting. Each crystal was relaxed beforehand in r²SCAN+rVV10 in VASP. The learned potential PET-MAD ranked its faces and endings, and with D3 chose the arrangement, and but for magnetic metals and some other magnets set the film's thinning and inner displacements and each slab's far face, which DFT holds as they are. r²SCAN+rVV10 in our DFT code (PAW, 480 eV, dipole correction) relaxed up to 6 Å on each side of the interface, and the same atoms of each slab alone, for up to three pairs of endings. The values are those of the pair with the highest work of separation less the cost of its two cuts, which is the potential's less what the bare slabs gain in DFT. Band edges are those of the unstrained bulk crystals in HSE06, plus any spin–orbit shift from r²SCAN in VASP, lined up by the atoms' potentials in each slab's middle, and followed to the interface along any field there.", "check_against_measurements": {"summary": "The valence offsets were compared with published measurements on 103 pairs, whatever face was measured, and the conduction offsets on 40, many of them derived from measured gaps. They were 0.91 and 0.93 eV off (root mean square). Half of the valence offsets were within 0.38 eV, but 19 missed by over 1 eV, and the worst by 3.9 eV. Sorted afterwards, those with a face that is said to be made neutral by a partly filled plane, or with a warning of a field, did no better than predicting no change, and those with a gap of over 6 eV were about 1.2 eV off. The work and the dipole are unchecked. About a fifth of the library was added after this comparison: most of its magnets, ordered alloys and semimetals, every crystal of over 24 atoms, and those with Pr, Nd or a noble gas.", "properties": {"valence offset": {"bar": "missed, with a mean error in a change of 0.92 eV, against a bar of 0.35 and 1.76 for predicting no change", "least_change_taken_as_resolved": "0.95 eV"}, "conduction offset": {"bar": "missed, with a mean error in a change of 0.70 eV, against a bar of 0.35 and 1.42 for predicting no change", "least_change_taken_as_resolved": "0.95 eV"}}}, "known_limit": "Our DFT code often warns that a k-mesh, which is shifted off Γ, lacks the crystal's symmetry. For 107 bulk crystals with that warning, the HSE06 gaps were within 0.1 eV of VASP's. Its effect on the slabs is untested.", "warnings": ["Nothing tests how far the two crystals would react in time, or whether this interface could be grown. Other faces, endings or oxygen contents can give very different values."], "caution": "Some of these results are doubtful; see the notes after them.", "substrate": {"formula": "ScNiSb", "space_group": "F-43m", "lattice_lengths_A": [6.066, 6.066, 6.066], "face": "(110)", "cells_in_the_ending": 1, "outer_planes_before_relaxing": "ScNiSb, ScNiSb at 2.1 Å", "on_the_relaxed_bare_face": "each element's outermost atom lies at a depth of 0.0 Å for Sb, 0.2 Å for Sc and 0.3 Å for Ni", "hse06_gap_eV": 0.36, "r2scan_rvv10_gap_without_spin_orbit_coupling_eV": 0.35, "spin_orbit_coupling_included": true, "bare_ionisation_energy_eV": 4.02, "bare_electron_affinity_eV": 3.66}, "film": {"formula": "Ca2Ta2O7", "space_group": "Fd-3m", "lattice_lengths_A": [10.412, 10.412, 10.412], "face": "(110)", "cells_in_the_ending": 1, "outer_planes_before_relaxing": "O₂, CaTa at 0.4 Å, O₂ at 0.8 Å, Ca₂Ta₂O₆ at 2.3 Å (the cut goes through a plane of O₄, and leaves it partly filled, with O₂)", "on_the_relaxed_bare_face": "each element's outermost atom lies at a depth of 0.0 Å for O, 0.5 Å for Ta and 0.5 Å for Ca", "note": "The lattice lengths are the unstrained crystal's, and the bare levels the strained film's.", "hse06_gap_eV": 3.71, "r2scan_rvv10_gap_without_spin_orbit_coupling_eV": 2.78, "spin_orbit_coupling_included": true, "bare_ionisation_energy_eV": 6.18, "bare_electron_affinity_eV": 2.46}, "fit": "1 cell of Ca₂Ta₂O₇(110) on 3 of ScNiSb(110), with [1-10] along [1-1-2], in 78.1 Å² and 209 atoms; the film is strained by +0.9% and +0.9% in the plane and −0.4% along its normal", "values": {"valence_offset_eV": -3.43, "conduction_offset_eV": -0.08, "work_of_separation_J_per_m2": 0.81, "shortest_distance_across_A": 1.99, "interface_dipole_eV": -1.27, "alignment": "between types I and II, as the two conduction edges are nearly level"}, "standard_errors": {}, "definitions": {"valence_offset_eV": "The film's valence edge less the substrate's.", "conduction_offset_eV": "The film's conduction edge less the substrate's.", "work_of_separation_J_per_m2": "The energy to part the interface into two relaxed slabs, with the film still strained.", "shortest_distance_across_A": "The shortest distance between an atom of the substrate and one of the film.", "interface_dipole_eV": "How far joining raises the film's levels against the substrate's, from where a common vacuum level puts them."}, "search": ["the learned potential PET-MAD, with D3's dispersion, relaxed 32 placings, and has a work of separation of 0.96 J/m² for this one", "ScNiSb ends, before relaxing and in one cell of its face, in ScNiSb, ScNiSb at 2.1 Å", "Ca₂Ta₂O₇ ends, before relaxing and in one cell of its face, in O₂, CaTa at 0.4 Å, O₂ at 0.8 Å, Ca₂Ta₂O₆ at 2.3 Å (the cut goes through a plane of O₄, and leaves it partly filled, with O₂)"], "other_endings": [], "bonding": "shortest distance across 1.99 Å (O–Ni, the film's atom first); contacts within 1.17 times their covalent radii and 0.7 Å of both atoms' shortest: O–Ni 1.3 per nm² at 1.99 Å, O–Sc 3.8 per nm² at 2.14–2.30 Å, Ca–Sb 1.3 per nm² at 3.00 Å", "structure": {"cell_A": [[4.289, 6.066, 0.0], [-8.578, 6.066, 0.0], [0.0, 0.0, 56.0]], "symbols": "Sc Ni Sb Sc Ni Sb Sc Ni Sb Sc Ni Sb Sc Ni Sb Sc Ni Sb Sc Ni Sb Sc Ni Sb Sc Ni Sb Sc Ni Sb Sc Ni Sb Sc Ni Sb Sc Ni Sb Sc Ni Sb Sc Ni Sb Sc Ni Sb Sc Ni Sb Sc Ni Sb Sc Ni Sb Sc Ni Sb Sc Ni Sb Sc Ni Sb Sc Ni Sb Sc Ni Sb Sc Ni Sb Sc Ni Sb Sc Ni Sb Sc Ni Sb Sc Ni Sb Sc Ni Sb Sc Ni Sb Sc Ni Sb Sc Ni Sb O O Ca Ta O O Ca Ca Ta Ta O O O O O O O O O O Ca Ca Ta Ta O O O O Ca Ca Ta Ta O O O O O O O O O O Ca Ca Ta Ta O O O O Ca Ca Ta Ta O O O O O O O O O O Ca Ca Ta Ta O O O O Ca Ca Ta Ta O O O O O O O O O O Ca Ca Ta Ta O O O O Ca Ca Ta Ta O O O O O O O O Ca Ta O O", "substrate_atoms": 99, "positions_from_the_learned_potential_A": [[-4.29, 6.03, 6.74], [-2.14, 10.52, 6.84], [-4.29, 9.08, 6.53], [-2.14, 9.09, 8.79], [-4.29, 7.57, 8.83], [-6.43, 6.08, 8.82], [-4.29, 6.07, 10.95], [-2.15, 10.61, 10.95], [-4.29, 9.1, 10.95], [-2.14, 9.1, 13.08], [-4.29, 7.58, 13.08], [-2.14, 6.07, 13.08], [-4.29, 12.13, 15.22], [-6.43, 4.55, 15.22], [-4.29, 9.1, 15.22], [-2.14, 9.1, 17.37], [-4.29, 7.58, 17.37], [-2.14, 6.07, 17.37], [-4.29, 6.07, 19.51], [-2.14, 10.62, 19.51], [-4.29, 9.1, 19.51], [-2.14, 9.1, 21.66], [-4.29, 7.58, 21.66], [-2.14, 6.07, 21.66], [-4.27, 6.06, 23.78], [-2.14, 10.6, 23.74], [-4.29, 9.09, 23.78], [-2.11, 9.07, 25.89], [-4.31, 7.55, 25.89], [-2.19, 6.08, 25.98], [-4.4, 6.1, 28.31], [-2.11, 10.52, 27.86], [-4.29, 9.14, 27.95], [-4.29, 12.1, 6.74], [2.14, 4.45, 6.84], [0.0, 3.01, 6.53], [-6.43, 9.09, 8.79], [-0.0, 1.51, 8.83], [2.14, 6.08, 8.82], [-8.58, 6.07, 10.95], [2.14, 4.55, 10.95], [-0.0, 3.03, 10.95], [-6.43, 9.1, 13.08], [-0.0, 1.52, 13.08], [-6.43, 6.07, 13.08], [-0.0, 6.07, 15.22], [2.14, 4.55, 15.22], [0.0, 3.03, 15.22], [2.14, 3.03, 17.37], [0.0, 1.52, 17.37], [-6.43, 6.07, 17.37], [0.0, 0.0, 19.51], [2.14, 4.55, 19.51], [-0.0, 3.03, 19.51], [-6.43, 9.1, 21.66], [0.0, 1.52, 21.66], [-6.43, 6.07, 21.66], [4.28, 6.07, 23.78], [2.14, 4.55, 23.79], [-0.01, 3.03, 23.79], [2.11, 3.04, 25.93], [0.02, 1.51, 25.93], [-6.41, 6.06, 25.84], [-8.46, 6.11, 28.07], [2.12, 4.5, 27.9], [-0.0, 3.05, 28.25], [0.0, 6.03, 6.74], [-2.14, 4.45, 6.84], [0.0, 9.08, 6.53], [-2.14, 3.03, 8.79], [-0.0, 7.57, 8.83], [-2.15, 6.08, 8.82], [0.0, 6.07, 10.95], [-2.15, 4.55, 10.95], [-4.29, 3.03, 10.95], [-2.14, 3.03, 13.08], [0.0, 7.58, 13.08], [2.14, 6.07, 13.08], [-4.29, 6.07, 15.22], [-2.14, 4.55, 15.22], [0.0, 9.1, 15.22], [-2.14, 3.03, 17.37], [-0.0, 7.58, 17.37], [2.14, 6.07, 17.37], [0.0, 6.07, 19.51], [-2.14, 4.55, 19.51], [-0.0, 9.1, 19.51], [-2.14, 3.03, 21.66], [-0.0, 7.58, 21.66], [2.14, 6.07, 21.66], [-0.01, 6.06, 23.81], [-2.15, 4.55, 23.8], [-4.28, 3.03, 23.78], [-2.14, 3.04, 25.98], [0.0, 7.56, 25.92], [2.16, 6.1, 25.94], [0.01, 6.04, 28.02], [-2.16, 4.44, 27.93], [-0.01, 9.07, 28.22], [-6.21, 4.48, 49.46], [-4.48, 6.93, 49.47], [-4.07, 9.35, 48.93], [-6.11, 6.24, 48.97], [-6.63, 8.3, 48.7], [-8.22, 6.05, 48.7], [-2.93, 6.32, 47.33], [-0.83, 9.29, 47.32], [1.38, 3.12, 47.12], [3.62, 6.29, 47.13], [-3.08, 8.65, 47.2], [-3.22, 4.2, 47.01], [-0.32, 2.15, 47.16], [2.76, 4.52, 47.47], [-5.67, 5.94, 47.17], [-0.56, 6.87, 47.21], [-6.38, 8.25, 45.75], [0.43, 4.43, 46.03], [2.06, 6.75, 46.03], [-8.09, 5.83, 45.75], [-1.93, 3.29, 45.48], [-3.92, 9.24, 45.25], [-6.08, 6.22, 45.3], [0.16, 6.36, 45.61], [-5.98, 4.36, 44.96], [-0.01, 8.23, 44.95], [-1.66, 5.89, 44.94], [-4.29, 6.74, 44.96], [3.49, 6.28, 43.55], [1.35, 3.25, 43.55], [-0.8, 9.31, 43.55], [-2.94, 6.28, 43.55], [-0.79, 2.48, 43.55], [-5.1, 10.07, 43.55], [-2.45, 8.2, 43.55], [-3.44, 4.35, 43.56], [0.86, 5.87, 43.55], [-6.75, 6.68, 43.55], [0.03, 8.2, 42.14], [-5.91, 4.36, 42.14], [-4.27, 6.68, 42.14], [-1.62, 5.87, 42.14], [-4.01, 9.31, 41.72], [-1.87, 3.24, 41.72], [0.28, 6.27, 41.72], [-6.16, 6.28, 41.72], [0.52, 4.36, 41.3], [-6.41, 8.2, 41.3], [-8.05, 5.87, 41.3], [2.17, 6.68, 41.3], [-2.94, 6.28, 39.89], [-0.8, 9.31, 39.89], [1.35, 3.24, 39.89], [3.49, 6.28, 39.89], [-2.93, 8.55, 39.89], [-2.95, 4.01, 39.89], [-0.3, 2.13, 39.89], [3.0, 4.35, 39.89], [-5.57, 5.87, 39.89], [-0.31, 6.68, 39.89], [-6.41, 8.2, 38.48], [0.52, 4.36, 38.48], [2.17, 6.68, 38.48], [-8.05, 5.87, 38.48], [-1.87, 3.24, 38.06], [-4.02, 9.31, 38.05], [-6.16, 6.27, 38.05], [0.27, 6.28, 38.05], [-5.91, 4.36, 37.63], [0.03, 8.2, 37.64], [-1.62, 5.87, 37.63], [-4.27, 6.68, 37.63], [3.4, 6.3, 36.35], [1.29, 3.32, 36.37], [-0.78, 9.28, 36.3], [-2.91, 6.26, 36.27], [-0.82, 2.5, 36.17], [-5.13, 10.09, 36.23], [-2.47, 8.21, 36.23], [-3.48, 4.38, 36.23], [0.81, 5.93, 36.18], [-6.76, 6.7, 36.19], [-0.01, 8.26, 34.81], [-5.97, 4.35, 34.83], [-4.28, 6.71, 34.78], [-1.66, 5.89, 34.83], [-3.92, 9.23, 34.58], [-1.96, 3.32, 34.35], [0.13, 6.41, 34.2], [-6.06, 6.18, 34.47], [0.41, 4.43, 33.82], [-6.37, 8.28, 34.02], [-8.16, 5.83, 34.07], [2.06, 6.8, 33.73], [-2.94, 6.31, 32.47], [-0.8, 9.26, 32.65], [1.35, 3.2, 32.76], [3.6, 6.3, 32.71], [-3.08, 8.71, 32.53], [-3.2, 4.2, 32.8], [-0.24, 2.13, 32.47], [2.66, 4.61, 32.29], [-5.87, 5.83, 32.55], [-0.57, 6.86, 32.56], [-6.42, 8.42, 31.11], [-8.15, 5.85, 31.12], [-4.27, 9.52, 30.94], [-6.25, 6.59, 30.81], [-6.55, 6.09, 29.0], [-4.41, 6.46, 30.41]], "relaxed_positions_A": [[-4.29, 6.03, 6.74], [-2.14, 10.52, 6.84], [-4.29, 9.08, 6.53], [-2.14, 9.09, 8.79], [-4.29, 7.57, 8.83], [-6.43, 6.08, 8.82], [-4.29, 6.07, 10.95], [-2.15, 10.61, 10.95], [-4.29, 9.1, 10.95], [-2.14, 9.1, 13.08], [-4.29, 7.58, 13.08], [-2.14, 6.07, 13.08], [-4.29, 12.13, 15.22], [-6.43, 4.55, 15.22], [-4.29, 9.1, 15.22], [-2.14, 9.1, 17.37], [-4.29, 7.58, 17.37], [-2.14, 6.07, 17.37], [-4.29, 6.07, 19.51], [-2.14, 10.62, 19.51], [-4.29, 9.1, 19.51], [-2.14, 9.1, 21.66], [-4.29, 7.58, 21.66], [-2.14, 6.07, 21.66], [-4.28, 6.07, 23.78], [-2.15, 10.61, 23.77], [-4.29, 9.1, 23.79], [-2.11, 9.1, 25.95], [-4.32, 7.56, 25.9], [-2.2, 6.1, 25.98], [-4.37, 6.1, 28.23], [-2.14, 10.55, 27.98], [-4.32, 9.17, 27.95], [-4.29, 12.1, 6.74], [2.14, 4.45, 6.84], [0.0, 3.01, 6.53], [-6.43, 9.09, 8.79], [-0.0, 1.51, 8.83], [2.14, 6.08, 8.82], [-8.58, 6.07, 10.95], [2.14, 4.55, 10.95], [-0.0, 3.03, 10.95], [-6.43, 9.1, 13.08], [0.0, 1.52, 13.08], [-6.43, 6.07, 13.08], [0.0, 6.07, 15.22], [2.14, 4.55, 15.22], [0.0, 3.03, 15.22], [2.14, 3.03, 17.37], [0.0, 1.52, 17.37], [-6.43, 6.07, 17.37], [0.0, 0.0, 19.51], [2.14, 4.55, 19.51], [0.0, 3.03, 19.51], [-6.43, 9.1, 21.66], [0.0, 1.52, 21.66], [-6.43, 6.07, 21.66], [4.28, 6.07, 23.79], [2.14, 4.56, 23.79], [-0.02, 3.04, 23.8], [2.1, 3.04, 25.93], [0.0, 1.49, 25.93], [-6.42, 6.05, 25.86], [-8.51, 6.14, 28.06], [2.11, 4.54, 27.92], [-0.02, 3.06, 28.21], [0.0, 6.03, 6.74], [-2.14, 4.45, 6.84], [0.0, 9.08, 6.53], [-2.14, 3.03, 8.79], [-0.0, 7.57, 8.83], [-2.15, 6.08, 8.82], [0.0, 6.07, 10.95], [-2.15, 4.55, 10.95], [-4.29, 3.03, 10.95], [-2.14, 3.03, 13.08], [0.0, 7.58, 13.08], [2.14, 6.07, 13.08], [-4.29, 6.07, 15.22], [-2.14, 4.55, 15.22], [0.0, 9.1, 15.22], [-2.14, 3.03, 17.37], [0.0, 7.58, 17.37], [2.14, 6.07, 17.37], [0.0, 6.07, 19.51], [-2.14, 4.55, 19.51], [0.0, 9.1, 19.51], [-2.14, 3.03, 21.66], [0.0, 7.58, 21.66], [2.14, 6.07, 21.66], [-0.01, 6.07, 23.82], [-2.15, 4.56, 23.81], [-4.28, 3.03, 23.8], [-2.16, 3.06, 26.0], [-0.01, 7.56, 25.95], [2.15, 6.11, 25.95], [-0.02, 6.04, 28.02], [-2.19, 4.5, 27.95], [-0.03, 9.06, 28.25], [-6.2, 4.44, 49.42], [-4.46, 6.89, 49.43], [-4.05, 9.31, 48.9], [-6.1, 6.21, 48.93], [-6.62, 8.26, 48.66], [-8.21, 6.01, 48.66], [-2.92, 6.28, 47.29], [-0.82, 9.25, 47.29], [1.4, 3.08, 47.09], [3.63, 6.25, 47.09], [-3.06, 8.61, 47.16], [-3.2, 4.16, 46.97], [-0.31, 2.11, 47.12], [2.77, 4.48, 47.43], [-5.66, 5.9, 47.13], [-0.55, 6.83, 47.18], [-6.37, 8.21, 45.71], [0.44, 4.39, 45.99], [2.08, 6.71, 46.0], [-8.08, 5.79, 45.71], [-1.92, 3.25, 45.44], [-3.91, 9.2, 45.21], [-6.07, 6.18, 45.26], [0.17, 6.32, 45.57], [-5.97, 4.32, 44.92], [0.0, 8.19, 44.91], [-1.65, 5.85, 44.9], [-4.28, 6.7, 44.92], [3.5, 6.24, 43.52], [1.36, 3.21, 43.52], [-0.78, 9.27, 43.52], [-2.93, 6.24, 43.51], [-0.78, 2.44, 43.52], [-5.08, 10.04, 43.52], [-2.43, 8.16, 43.51], [-3.43, 4.31, 43.52], [0.87, 5.83, 43.52], [-6.73, 6.65, 43.52], [0.04, 8.16, 42.1], [-5.9, 4.32, 42.11], [-4.25, 6.64, 42.1], [-1.61, 5.84, 42.1], [-4.0, 9.27, 41.68], [-1.86, 3.2, 41.68], [0.29, 6.24, 41.68], [-6.15, 6.24, 41.68], [0.53, 4.32, 41.26], [-6.4, 8.16, 41.26], [-8.04, 5.83, 41.26], [2.18, 6.64, 41.26], [-2.93, 6.24, 39.85], [-0.79, 9.27, 39.85], [1.36, 3.2, 39.85], [3.5, 6.24, 39.85], [-2.92, 8.51, 39.85], [-2.94, 3.97, 39.85], [-0.29, 2.1, 39.85], [3.01, 4.31, 39.85], [-5.56, 5.83, 39.85], [-0.3, 6.65, 39.85], [-6.39, 8.16, 38.44], [0.54, 4.32, 38.44], [2.18, 6.64, 38.44], [-8.04, 5.84, 38.44], [-1.86, 3.2, 38.02], [-4.01, 9.27, 38.02], [-6.15, 6.24, 38.02], [0.29, 6.24, 38.02], [-5.9, 4.32, 37.59], [0.04, 8.16, 37.6], [-1.61, 5.83, 37.59], [-4.25, 6.64, 37.59], [3.41, 6.26, 36.25], [1.3, 3.3, 36.27], [-0.77, 9.24, 36.23], [-2.89, 6.21, 36.2], [-0.8, 2.46, 36.17], [-5.11, 10.05, 36.2], [-2.45, 8.16, 36.21], [-3.46, 4.33, 36.21], [0.84, 5.88, 36.18], [-6.73, 6.63, 36.17], [0.01, 8.2, 34.78], [-5.95, 4.29, 34.8], [-4.26, 6.66, 34.76], [-1.62, 5.84, 34.82], [-3.9, 9.18, 34.53], [-1.92, 3.27, 34.3], [0.18, 6.35, 34.15], [-6.05, 6.14, 34.4], [0.46, 4.37, 33.86], [-6.36, 8.22, 34.0], [-8.12, 5.82, 34.02], [2.1, 6.76, 33.75], [-2.9, 6.25, 32.35], [-0.76, 9.2, 32.55], [1.37, 3.15, 32.72], [3.63, 6.27, 32.64], [-3.05, 8.64, 32.53], [-3.19, 4.17, 32.8], [-0.25, 2.12, 32.48], [2.72, 4.55, 32.32], [-5.81, 5.78, 32.52], [-0.52, 6.77, 32.52], [-6.36, 8.35, 31.14], [-8.13, 5.85, 31.11], [-4.21, 9.48, 30.93], [-6.16, 6.52, 30.73], [-6.56, 6.23, 28.93], [-4.33, 6.43, 30.35]], "largest_force_eV_per_A": 0.044}, "notes_on_the_results": {"warnings": ["The slab of Ca₂Ta₂O₇ carries a field, by which its levels are put 0.19 eV lower at the interface than in its middle. The values are less sure for that.", "Ca₂Ta₂O₇'s bare levels, and so the dipole, are those of its partly filled plane, and may be far from a real surface's. So may the line-up, where the crystals hardly bond.", "The joined cell has rearranged, moving an atom of O in Ca₂Ta₂O₇ by 2.4 Å, and another search could end elsewhere."]}, "run_times": ["structure search with the learned potential PET-MAD and D3 (209 atoms): 564 s on 16 vCPUs (AMD EPYC).", "r²SCAN+rVV10 potentials and edges of a bulk crystal in our DFT code, 2 runs (3 to 22 atoms): 5 to 8 s each on 16 vCPUs (AMD EPYC).", "HSE06 band edges of a bulk crystal in our DFT code (3 atoms): 17 s on 16 vCPUs (AMD EPYC).", "HSE06 band edges of a bulk crystal in our DFT code (22 atoms): 15 s on 60 vCPUs (Intel Xeon).", "r²SCAN+rVV10 relaxation of a slab in our DFT code, 3 runs (99 to 209 atoms): 75 to 957 s each on 16 vCPUs (AMD EPYC).", "r²SCAN+rVV10 single point of a slab in our DFT code, 3 runs (99 to 209 atoms): 67 to 851 s each on 16 vCPUs (AMD EPYC, Intel Xeon)."]}